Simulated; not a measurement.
{"material": "C2/c Pd₅B₂(11-1) on Fm-3m LaN(100)", "family": "metals on semiconductors and insulators", "design": {"substrate": "LaN", "film": "Pd5B2", "fit": 1}, "method": "One abrupt interface between two stoichiometric slabs in vacuum, at 0 K, with the film strained to the substrate. Indices are on the axes of each space group's standard setting. Each crystal was relaxed beforehand in r²SCAN+rVV10 in VASP. The learned potential PET-MAD ranked its faces and endings, and with D3 chose the arrangement, and but for magnetic metals and some other magnets set the film's thinning and inner displacements and each slab's far face, which DFT holds as they are. r²SCAN+rVV10 in our DFT code (PAW, 480 eV, dipole correction) relaxed up to 6 Å on each side of the interface, and the same atoms of each slab alone, for up to three pairs of endings. The values are those of the pair with the highest work of separation less the cost of its two cuts, which is the potential's less what the bare slabs gain in DFT. Band edges are those of the unstrained bulk crystals in HSE06, plus any spin–orbit shift from r²SCAN in VASP, lined up by the atoms' potentials in each slab's middle, and followed to the interface along any field there.", "check_against_measurements": {"summary": "The barriers were compared with published measurements on 249 pairs, whatever face was measured and with a pair's two barriers related by its measured gap, and were 0.45 eV off for electrons and 0.53 for holes (root mean square), with the largest misses on wide gaps. Their differences between two substrates under one metal beat predicting none, though for electrons only narrowly without the gaps of over 5 eV, but those between two metals on one substrate didn't: they were 0.44 eV off against 0.38, though 70% of those measured at 0.2 eV or more had the right sign. The works were compared with those of 62 pairs, mostly from liquid drops on ceramics or glass and then raised by 28% (the median by which the solid metals' calculated surface energies exceed their liquids' measured surface tensions), and were 0.76 J/m² too high on average, most of all on nitrides, SiC and diamond, and their differences were worse than predicting none (1.04 against 0.54 J/m²). The dipole is unchecked. Where two metals' barriers were calculated to differ by 0.65 eV or more, the measured difference was typically a third of that, so a ranking of metals is the calculation's, and may not hold in real contacts. The 25 electron barriers that were calculated at 0.6 eV or less, with 1.5 eV or more for holes, were 0.5 eV too low on average. About a fifth of the library was added after this comparison: most of its magnets, ordered alloys and semimetals, every crystal of over 24 atoms, and those with Pr, Nd or a noble gas. Eleven electron barriers with those metals, seven of them Cr's, were then 0.77 eV off, or 0.43 without Cr on BN, which was 2.2 eV too low. Three more were stopped unfinished.", "properties": {"electron barrier": {"bar": "missed, with an error in a change of substrate of 0.63 eV, against a bar of 0.40 and 1.31 for predicting no change", "least_change_taken_as_resolved": "0.65 eV"}, "hole barrier": {"bar": "missed, with an error in a change of substrate of 0.80 eV, against a bar of 0.40 and 1.71 for predicting no change", "least_change_taken_as_resolved": "0.8 eV"}}, "failed": {"a barrier's change between two metals on one substrate": "an error of 0.44 eV, against a bar of 0.40 and 0.38 for predicting no change", "work of separation": "an error in a change of 1.04 J/m², against a bar of 0.45 and 0.54 for predicting no change"}}, "known_limit": "Against measurements of liquid metals on crystals with a gap, this method's works of separation did worse than predicting no change. They are those of ideal, clean faces, and can be many times the measured ones, above all on diamond, SiC and nitrides. Our DFT code often warns that a k-mesh, which is shifted off Γ, lacks the crystal's symmetry. For 107 bulk crystals with that warning, the HSE06 gaps were within 0.1 eV of VASP's. Its effect on the slabs is untested.", "warnings": ["Nothing tests how far the two crystals would react in time, or whether this interface could be grown. Other faces, endings or oxygen contents can give very different values."], "caution": "Some of these results are doubtful; see the notes after them.", "substrate": {"formula": "LaN", "space_group": "Fm-3m", "lattice_lengths_A": [5.29, 5.29, 5.29], "face": "(100)", "cells_in_the_ending": 1, "outer_planes_before_relaxing": "LaN, LaN at 2.6 Å", "on_the_relaxed_bare_face": "each element's outermost atom lies at a depth of 0.0 Å for La and 0.2 Å for N", "hse06_gap_eV": 0.64, "r2scan_rvv10_gap_without_spin_orbit_coupling_eV": 0.13, "spin_orbit_coupling_included": true, "bare_ionisation_energy_eV": 3.41, "bare_electron_affinity_eV": 2.77}, "film": {"formula": "Pd5B2", "space_group": "C2/c", "lattice_lengths_A": [12.818, 4.963, 5.477], "face": "(11-1)", "cells_in_the_ending": 1, "outer_planes_before_relaxing": "Pd, Pd₂B at 0.5 Å, PdB at 0.9 Å, Pd₂ at 1.5 Å", "on_the_relaxed_bare_face": "each element's outermost atom lies at a depth of 0.0 Å for Pd and 0.6 Å for B", "note": "The lattice lengths are the unstrained crystal's, and the bare levels the strained film's.", "bare_work_function_eV": 4.89}, "fit": "2 cells of Pd₅B₂(11-1) on 7 of LaN(100), with [112] along [01-3], in 97.9 Å² and 238 atoms; the film is strained by +4.4% and −2.2% in the plane and −0.8% along its normal", "values": {"electron_barrier_eV": 0.03, "hole_barrier_eV": 0.61, "work_of_separation_J_per_m2": 1.87, "shortest_distance_across_A": 2.1, "interface_dipole_eV": 2.09}, "standard_errors": {"electron_barrier_eV": 0.2, "hole_barrier_eV": 0.2, "interface_dipole_eV": 0.2}, "definitions": {"electron_barrier_eV": "The substrate's conduction edge less the Fermi level.", "hole_barrier_eV": "The Fermi level less the substrate's valence edge.", "work_of_separation_J_per_m2": "The energy to part the interface into two relaxed slabs, with the film still strained.", "shortest_distance_across_A": "The shortest distance between an atom of the substrate and one of the film.", "interface_dipole_eV": "How far joining raises the film's levels against the substrate's, from where a common vacuum level puts them.", "standard_errors": "Rough allowances for tied endings, a field in a slab, charge in r²SCAN's bands or a semimetal's gap on the k-mesh. They aren't statistical, and leave out the method's own error."}, "search": ["the learned potential PET-MAD, with D3's dispersion, relaxed 32 placings, and has a work of separation of 1.98 J/m² for this one", "LaN ends, before relaxing and in one cell of its face, in LaN, LaN at 2.6 Å", "Pd₅B₂ ends, before relaxing and in one cell of its face, in Pd, Pd₂B at 0.5 Å, PdB at 0.9 Å, Pd₂ at 1.5 Å"], "other_endings": [], "bonding": "shortest distance across 2.10 Å (Pd–N, the film's atom first); contacts within 1.17 times their covalent radii and 0.7 Å of both atoms' shortest: Pd–N 6.1 per nm² at 2.10–2.44 Å, Pd–La 12.3 per nm² at 2.82–3.74 Å, B–La 5.1 per nm² at 2.97–3.32 Å", "structure": {"cell_A": [[3.741, 7.481, 0.0], [-11.222, 3.741, 0.0], [0.0, 0.0, 50.4]], "symbols": "La N La N La N La N La N La N La N La N La N La N La N La N La N La N La N La N La N La N La N La N La N La N La N La N La N La N La N La N La N La N La N La N La N La N La N La N La N La N La N La N La N La N La N La N La N La N La N La N La N La N La N La N La N La N La N La N La N La N La N La N La N La N La N Pd Pd Pd B Pd B Pd Pd B Pd B Pd Pd Pd Pd Pd Pd B Pd B Pd Pd B Pd B Pd Pd Pd Pd Pd Pd B Pd B Pd Pd B Pd B Pd Pd Pd Pd Pd Pd B Pd B Pd Pd B Pd B Pd Pd Pd Pd Pd Pd B Pd B Pd Pd B Pd B Pd Pd Pd Pd Pd Pd B Pd B Pd Pd B Pd B Pd Pd Pd Pd Pd Pd B Pd B Pd Pd B Pd B Pd Pd Pd Pd Pd Pd B Pd B Pd Pd B Pd B Pd Pd Pd", "substrate_atoms": 126, "positions_from_the_learned_potential_A": [[-7.48, 3.74, 7.19], [-5.62, 5.6, 7.28], [-5.61, 5.61, 9.72], [-7.48, 3.74, 9.64], [-7.48, 3.74, 12.31], [-5.61, 5.61, 12.31], [-5.61, 5.61, 14.96], [-7.48, 3.74, 14.96], [-7.48, 3.74, 17.6], [-5.61, 5.61, 17.6], [-5.61, 5.61, 20.25], [-7.48, 3.74, 20.25], [-7.48, 3.74, 22.89], [-5.61, 5.61, 22.89], [-5.6, 5.6, 25.41], [-7.48, 3.73, 25.46], [-7.41, 3.74, 28.04], [-5.56, 5.56, 27.78], [-7.48, 7.48, 7.19], [-5.62, 9.34, 7.28], [-5.61, 9.35, 9.72], [-7.48, 7.48, 9.64], [-7.48, 7.48, 12.31], [-5.61, 9.35, 12.31], [-5.61, 9.35, 14.96], [-7.48, 7.48, 14.96], [-7.48, 7.48, 17.6], [-5.61, 9.35, 17.6], [-5.61, 9.35, 20.25], [-7.48, 7.48, 20.25], [-7.48, 7.48, 22.89], [-5.61, 9.35, 22.89], [-5.6, 9.38, 25.46], [-7.47, 7.48, 25.44], [-7.41, 7.41, 27.95], [-5.62, 9.42, 27.88], [-3.74, 3.74, 7.19], [-1.88, 5.6, 7.28], [-1.87, 5.61, 9.72], [-3.74, 3.74, 9.64], [-3.74, 3.74, 12.31], [-1.87, 5.61, 12.31], [-1.87, 5.61, 14.96], [-3.74, 3.74, 14.96], [-3.74, 3.74, 17.6], [-1.87, 5.61, 17.6], [-1.87, 5.61, 20.25], [-3.74, 3.74, 20.25], [-3.74, 3.74, 22.89], [-1.87, 5.61, 22.89], [-1.86, 5.62, 25.52], [-3.7, 3.75, 25.46], [-3.76, 3.78, 28.0], [-1.87, 5.76, 27.98], [-3.74, 7.48, 7.19], [-1.88, 9.34, 7.28], [-5.61, 1.87, 9.72], [-3.74, 7.48, 9.64], [-3.74, 7.48, 12.31], [-1.87, 9.35, 12.31], [-5.61, 1.87, 14.96], [-3.74, 7.48, 14.96], [-3.74, 7.48, 17.6], [-5.61, 1.87, 17.6], [-5.61, 1.87, 20.25], [-3.74, 7.48, 20.25], [-3.74, 7.48, 22.89], [-5.61, 1.87, 22.89], [-1.87, 9.34, 25.47], [-3.74, 7.51, 25.49], [-3.86, 7.53, 28.03], [-5.54, 1.93, 27.88], [-11.22, 3.74, 7.19], [-9.36, 5.6, 7.28], [-9.35, 5.61, 9.72], [-0.0, 0.0, 9.64], [0.0, 0.0, 12.31], [-9.35, 5.61, 12.31], [-9.35, 5.61, 14.96], [0.0, 0.0, 14.96], [0.0, 0.0, 17.6], [-9.35, 5.61, 17.6], [-9.35, 5.61, 20.25], [-11.22, 3.74, 20.25], [0.0, 0.0, 22.89], [-9.35, 5.61, 22.89], [-9.37, 5.6, 25.48], [3.71, 7.48, 25.47], [3.65, 7.43, 27.99], [-9.37, 5.57, 27.83], [0.0, 3.74, 7.19], [1.86, 5.6, 7.28], [1.87, 5.61, 9.72], [-0.0, 3.74, 9.64], [0.0, 3.74, 12.31], [1.87, 5.61, 12.31], [1.87, 5.61, 14.96], [0.0, 3.74, 14.96], [0.0, 3.74, 17.6], [1.87, 5.61, 17.6], [1.87, 5.61, 20.25], [0.0, 3.74, 20.25], [0.0, 3.74, 22.89], [1.87, 5.61, 22.89], [1.85, 5.57, 25.49], [-0.03, 3.75, 25.53], [0.03, 3.74, 28.18], [1.93, 5.39, 27.93], [0.0, 7.48, 7.19], [-1.88, 1.86, 7.28], [-1.87, 1.87, 9.72], [-0.0, 7.48, 9.64], [0.0, 7.48, 12.31], [-1.87, 1.87, 12.31], [-1.87, 1.87, 14.96], [0.0, 7.48, 14.96], [0.0, 7.48, 17.6], [-1.87, 1.87, 17.6], [-1.87, 1.87, 20.25], [0.0, 7.48, 20.25], [0.0, 7.48, 22.89], [-1.87, 1.87, 22.89], [-1.86, 1.9, 25.49], [0.01, 7.48, 25.52], [0.0, 7.52, 28.05], [-1.89, 1.87, 27.97], [-6.91, 4.73, 43.21], [-5.81, 7.28, 43.04], [-3.98, 9.59, 42.87], [-8.99, 3.86, 42.73], [-6.83, 9.85, 42.67], [2.59, 7.26, 42.44], [0.52, 1.26, 42.21], [-8.43, 6.56, 41.89], [-6.94, 8.06, 41.43], [-5.36, 3.44, 41.32], [-2.91, 9.0, 41.17], [-8.16, 3.99, 40.87], [-5.88, 6.0, 40.71], [-5.02, 8.64, 40.49], [-7.09, 10.51, 39.88], [-9.96, 5.68, 39.6], [-3.88, 2.19, 39.36], [-5.49, 4.44, 39.31], [-6.78, 2.58, 39.03], [-8.93, 3.59, 38.97], [-7.36, 5.16, 38.47], [-1.17, 1.08, 38.26], [-3.37, 8.24, 37.79], [-5.49, 9.26, 37.76], [-3.06, 1.74, 37.46], [-4.63, 4.06, 37.44], [-9.81, 4.32, 37.22], [-1.45, 8.81, 36.92], [-7.27, 3.19, 36.31], [-6.39, 5.82, 36.01], [-4.08, 7.94, 35.78], [-5.66, 10.26, 35.76], [-6.97, 8.36, 35.47], [-5.35, 3.77, 35.44], [-7.51, 10.94, 34.93], [-8.81, 4.98, 34.7], [-7.28, 6.49, 34.24], [-5.73, 1.94, 34.2], [0.49, 1.75, 33.92], [-4.77, 9.83, 33.91], [-6.18, 4.51, 33.61], [-1.67, 1.48, 33.21], [-7.41, 8.91, 32.85], [-10.1, 4.07, 32.39], [-8.12, 6.31, 32.28], [-5.69, 2.8, 32.03], [-3.53, 8.49, 31.87], [-5.55, 9.39, 31.99], [-7.53, 3.65, 31.4], [-5.13, 4.82, 30.77], [0.11, 1.06, 30.71], [-5.94, 7.36, 30.77], [-7.12, 5.58, 30.66], [-5.38, 2.08, 30.06], [-5.84, 9.92, 30.02], [-9.28, 5.4, 29.91], [0.57, 6.6, 43.21], [-2.07, 1.67, 43.04], [-0.24, 3.97, 42.87], [-1.51, 5.73, 42.73], [-3.09, 4.24, 42.67], [-4.89, 5.39, 42.44], [-3.22, 6.87, 42.21], [-0.95, 8.43, 41.89], [-3.19, 2.45, 41.43], [2.12, 5.31, 41.32], [0.83, 3.39, 41.17], [-0.68, 5.86, 40.87], [1.6, 7.87, 40.71], [-1.28, 3.02, 40.49], [-3.35, 4.9, 39.88], [-2.48, 7.55, 39.6], [-7.62, 7.8, 39.36], [1.99, 6.31, 39.31], [0.7, 4.45, 39.03], [-1.45, 5.46, 38.97], [0.12, 7.03, 38.47], [-4.91, 6.7, 38.26], [0.37, 2.63, 37.79], [-1.75, 3.65, 37.76], [-6.8, 7.35, 37.46], [2.85, 5.93, 37.44], [-2.33, 6.19, 37.22], [-8.93, 6.94, 36.92], [0.21, 5.06, 36.31], [1.09, 7.69, 36.01], [-0.34, 2.33, 35.78], [-1.92, 4.65, 35.76], [-3.22, 2.75, 35.47], [2.13, 5.64, 35.44], [-3.81, 5.31, 35.04], [-1.33, 6.85, 34.71], [0.16, 8.39, 34.24], [1.72, 3.8, 34.26], [-3.21, 7.54, 33.94], [-1.1, 4.22, 33.85], [1.27, 6.36, 33.63], [-5.35, 7.1, 33.43], [-3.77, 3.32, 32.77], [-2.87, 5.94, 32.59], [-0.64, 8.14, 32.24], [1.77, 4.6, 32.24], [0.3, 2.89, 31.88], [-1.8, 3.27, 32.06], [0.03, 5.59, 31.34], [2.68, 6.86, 31.13], [-4.0, 6.57, 30.98], [-1.91, 1.72, 30.23], [0.8, 7.51, 31.02], [-8.95, 8.17, 30.21], [-2.27, 4.33, 30.45], [-2.08, 6.87, 30.1]], "relaxed_positions_A": [[-7.48, 3.74, 7.19], [-5.62, 5.6, 7.28], [-5.61, 5.61, 9.72], [-7.48, 3.74, 9.64], [-7.48, 3.74, 12.31], [-5.61, 5.61, 12.31], [-5.61, 5.61, 14.96], [-7.48, 3.74, 14.96], [-7.48, 3.74, 17.6], [-5.61, 5.61, 17.6], [-5.61, 5.61, 20.25], [-7.48, 3.74, 20.25], [-7.48, 3.74, 22.89], [-5.61, 5.61, 22.89], [-5.61, 5.59, 25.45], [-7.48, 3.72, 25.52], [-7.43, 3.73, 28.12], [-5.56, 5.59, 27.78], [-7.48, 7.48, 7.19], [-5.62, 9.34, 7.28], [-5.61, 9.35, 9.72], [-7.48, 7.48, 9.64], [-7.48, 7.48, 12.31], [-5.61, 9.35, 12.31], [-5.61, 9.35, 14.96], [-7.48, 7.48, 14.96], [-7.48, 7.48, 17.6], [-5.61, 9.35, 17.6], [-5.61, 9.35, 20.25], [-7.48, 7.48, 20.25], [-7.48, 7.48, 22.89], [-5.61, 9.35, 22.89], [-5.61, 9.38, 25.49], [-7.48, 7.47, 25.51], [-7.4, 7.41, 28.03], [-5.63, 9.44, 27.94], [-3.74, 3.74, 7.19], [-1.88, 5.6, 7.28], [-1.87, 5.61, 9.72], [-3.74, 3.74, 9.64], [-3.74, 3.74, 12.31], [-1.87, 5.61, 12.31], [-1.87, 5.61, 14.96], [-3.74, 3.74, 14.96], [-3.74, 3.74, 17.6], [-1.87, 5.61, 17.6], [-1.87, 5.61, 20.25], [-3.74, 3.74, 20.25], [-3.74, 3.74, 22.89], [-1.87, 5.61, 22.89], [-1.86, 5.61, 25.59], [-3.69, 3.74, 25.55], [-3.79, 3.78, 28.11], [-1.89, 5.72, 28.11], [-3.74, 7.48, 7.19], [-1.88, 9.34, 7.28], [-5.61, 1.87, 9.72], [-3.74, 7.48, 9.64], [-3.74, 7.48, 12.31], [-1.87, 9.35, 12.31], [-5.61, 1.87, 14.96], [-3.74, 7.48, 14.96], [-3.74, 7.48, 17.6], [-5.61, 1.87, 17.6], [-5.61, 1.87, 20.25], [-3.74, 7.48, 20.25], [-3.74, 7.48, 22.89], [-5.61, 1.87, 22.89], [-1.87, 9.34, 25.53], [-3.74, 7.52, 25.55], [-3.85, 7.53, 28.1], [-5.57, 1.89, 27.95], [-11.22, 3.74, 7.19], [-9.36, 5.6, 7.28], [-9.35, 5.61, 9.72], [-0.0, 0.0, 9.64], [0.0, 0.0, 12.31], [-9.35, 5.61, 12.31], [-9.35, 5.61, 14.96], [0.0, 0.0, 14.96], [0.0, 0.0, 17.6], [-9.35, 5.61, 17.6], [-9.35, 5.61, 20.25], [-11.22, 3.74, 20.25], [0.0, 0.0, 22.89], [-9.35, 5.61, 22.89], [-9.37, 5.6, 25.53], [3.7, 7.49, 25.54], [3.67, 7.42, 28.09], [-9.37, 5.56, 27.91], [0.0, 3.74, 7.19], [1.86, 5.6, 7.28], [1.87, 5.61, 9.72], [-0.0, 3.74, 9.64], [0.0, 3.74, 12.31], [1.87, 5.61, 12.31], [1.87, 5.61, 14.96], [0.0, 3.74, 14.96], [0.0, 3.74, 17.6], [1.87, 5.61, 17.6], [1.87, 5.61, 20.25], [0.0, 3.74, 20.25], [0.0, 3.74, 22.89], [1.87, 5.61, 22.89], [1.84, 5.58, 25.55], [-0.04, 3.76, 25.6], [0.03, 3.73, 28.25], [1.94, 5.37, 28.01], [0.0, 7.48, 7.19], [-1.88, 1.86, 7.28], [-1.87, 1.87, 9.72], [-0.0, 7.48, 9.64], [0.0, 7.48, 12.31], [-1.87, 1.87, 12.31], [-1.87, 1.87, 14.96], [0.0, 7.48, 14.96], [0.0, 7.48, 17.6], [-1.87, 1.87, 17.6], [-1.87, 1.87, 20.25], [0.0, 7.48, 20.25], [0.0, 7.48, 22.89], [-1.87, 1.87, 22.89], [-1.87, 1.89, 25.56], [0.01, 7.47, 25.62], [-0.01, 7.51, 28.16], [-1.92, 1.86, 28.07], [-6.91, 4.72, 43.32], [-5.81, 7.28, 43.16], [-3.98, 9.58, 42.98], [-8.99, 3.85, 42.84], [-6.83, 9.84, 42.78], [2.59, 7.25, 42.55], [0.52, 1.25, 42.32], [-8.43, 6.55, 42.0], [-6.94, 8.05, 41.54], [-5.36, 3.43, 41.43], [-2.91, 8.99, 41.29], [-8.16, 3.98, 40.99], [-5.88, 5.99, 40.82], [-5.02, 8.63, 40.6], [-7.09, 10.5, 40.0], [-9.96, 5.67, 39.71], [-3.88, 2.18, 39.48], [-5.5, 4.43, 39.42], [-6.78, 2.57, 39.14], [-8.93, 3.58, 39.08], [-7.36, 5.15, 38.59], [-1.17, 1.08, 38.37], [-3.37, 8.23, 37.9], [-5.49, 9.25, 37.87], [-3.06, 1.73, 37.58], [-4.63, 4.05, 37.56], [-9.81, 4.31, 37.33], [-1.45, 8.8, 37.04], [-7.27, 3.18, 36.42], [-6.39, 5.81, 36.12], [-4.08, 7.93, 35.89], [-5.66, 10.25, 35.87], [-6.97, 8.35, 35.58], [-5.35, 3.76, 35.56], [-7.5, 10.94, 35.04], [-8.81, 4.97, 34.8], [-7.31, 6.5, 34.36], [-5.73, 1.94, 34.3], [0.49, 1.75, 34.03], [-4.78, 9.83, 34.01], [-6.18, 4.5, 33.72], [-1.64, 1.49, 33.33], [-7.38, 8.92, 32.94], [-10.1, 4.1, 32.48], [-8.07, 6.32, 32.37], [-5.67, 2.76, 32.16], [-3.53, 8.47, 31.98], [-5.52, 9.42, 32.09], [-7.54, 3.63, 31.53], [-5.11, 4.8, 30.96], [0.11, 1.14, 30.8], [-5.94, 7.33, 30.86], [-7.11, 5.52, 30.74], [-5.44, 2.14, 30.15], [-5.8, 9.85, 30.1], [-9.25, 5.41, 30.0], [0.57, 6.59, 43.32], [-2.07, 1.66, 43.16], [-0.24, 3.96, 42.98], [-1.51, 5.72, 42.84], [-3.09, 4.23, 42.78], [-4.89, 5.38, 42.55], [-3.22, 6.86, 42.32], [-0.95, 8.42, 42.0], [-3.2, 2.44, 41.54], [2.12, 5.3, 41.43], [0.83, 3.38, 41.29], [-0.68, 5.85, 40.99], [1.6, 7.86, 40.82], [-1.28, 3.01, 40.6], [-3.35, 4.89, 40.0], [-2.48, 7.54, 39.71], [-7.62, 7.79, 39.48], [1.99, 6.3, 39.42], [0.7, 4.44, 39.14], [-1.45, 5.45, 39.08], [0.12, 7.02, 38.59], [-4.92, 6.69, 38.37], [0.37, 2.62, 37.9], [-1.75, 3.64, 37.87], [-6.8, 7.34, 37.58], [2.85, 5.92, 37.56], [-2.33, 6.18, 37.33], [-8.93, 6.93, 37.04], [0.21, 5.05, 36.42], [1.09, 7.68, 36.12], [-0.34, 2.32, 35.89], [-1.92, 4.64, 35.87], [-3.23, 2.74, 35.58], [2.13, 5.63, 35.56], [-3.79, 5.3, 35.12], [-1.33, 6.86, 34.81], [0.17, 8.4, 34.35], [1.74, 3.8, 34.34], [-3.23, 7.51, 34.04], [-1.07, 4.24, 33.96], [1.3, 6.37, 33.73], [-5.37, 7.09, 33.54], [-3.73, 3.33, 32.91], [-2.83, 5.95, 32.67], [-0.61, 8.19, 32.32], [1.83, 4.6, 32.31], [0.32, 2.94, 31.97], [-1.79, 3.33, 32.17], [0.03, 5.63, 31.47], [2.72, 6.89, 31.23], [-3.99, 6.56, 31.06], [-1.91, 1.75, 30.33], [0.84, 7.53, 31.13], [-8.98, 8.25, 30.28], [-2.24, 4.36, 30.51], [-2.09, 6.88, 30.19]], "largest_force_eV_per_A": 0.032}, "notes_on_the_results": {"warnings": ["The Fermi level has reached r²SCAN's own conduction band, whose carriers hold it back, so the barriers are less sure. The edges are read just behind the relaxed atoms.", "The crystals have begun to react or mix, and the values include that. These atoms have lost at least half of their shortest bonds to their own crystal, and are bonded to the other: 2 Pd of Pd₅B₂ (from B to N) and 1 Pd of Pd₅B₂ (from B to La)."]}, "run_times": ["structure search with the learned potential PET-MAD and D3 (238 atoms): 336 s on 16 vCPUs (Intel Xeon).", "r²SCAN+rVV10 potentials and edges of a bulk crystal in our DFT code (2 atoms): 3 s on 16 vCPUs (AMD EPYC).", "HSE06 band edges of a bulk crystal in our DFT code (2 atoms): 4 s on 16 vCPUs (AMD EPYC).", "r²SCAN+rVV10 relaxation of a slab in our DFT code, 3 runs (112 to 238 atoms): 234 to 1,238 s each on 16 vCPUs (AMD EPYC).", "r²SCAN+rVV10 single point of a slab in our DFT code (238 atoms): 578 s on 60 vCPUs (AMD EPYC).", "r²SCAN+rVV10 single point of a slab in our DFT code, 2 runs (112 to 126 atoms): 160 to 464 s each on 16 vCPUs (AMD EPYC)."]}